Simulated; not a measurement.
{"formula": "BaPd9Ge2", "space_group": "I4_1/amd", "property": "orbital make-up of the electronic states", "method": {"name": "r²SCAN, with Löwdin's projections of the states", "program": "our DFT code", "known_error": "In our tests on 61 crystals, our DFT code and VASP agreed within 0.05 eV on a centre and 1 point on a share nine times in ten, but another choice of orbitals often changes a share by 10 to 60% of itself, and typically moves a centre by 0.1 eV, or by 0.3 for an early metal's d and 0.7 for a metal's p."}, "notes": ["Our DFT code projects the states on free atoms' orbitals, made orthogonal by Löwdin's method, and our own script averages over energy, so counts and shares are approximate.", "A shell's centre is the mean energy of the middle 80% of its filled states, over all its element's atoms, and its marks are the means around their 10% and 90% points. Its count includes its share of the bonds, so a formally empty shell has one too.", "Energies are from the Fermi level, and states are counted down to −12 eV, or −17 for Ba 5p, Ge 4s and Ge 4p. A shell may have gaps between its marks, so its centre is a mean and needn't be a level. Weight in a distant band can pull a mark far out, and the centre too.", "Densities of states are of both spins, and are converged to about 5%, except beside narrow peaks and in dips. Those at the Fermi level are averaged over about 0.1 eV, so beside a steep edge they take in its tail.", "The rest of the states lies in shells that aren't named, such as most elements' outer s, or in no orbital, as between the atoms. Most metals' empty p shells aren't projected on, so their neighbours' counts and shares take in part of that weight.", "The empty d shell of Ba is projected on for the shares, and not for the counts.", "The d shell of Ba is wide enough to take in part of the neighbours' states, so its weight at the Fermi level can be too high.", "These states are calculated without spin–orbit coupling, which would split Ba 5p."], "values": {"filled_shells": {"Ba 5p": {"electrons_per_atom": 6.0, "centre_eV": -13.03, "lower_mark_eV": -13.1, "upper_mark_eV": -11.9}, "Pd 4d": {"electrons_per_atom": 9.4, "centre_eV": -2.72, "lower_mark_eV": -4.7, "upper_mark_eV": -0.9}, "Ge 4s": {"electrons_per_atom": 1.5, "centre_eV": -9.17, "lower_mark_eV": -10.3, "upper_mark_eV": -1.8}, "Ge 4p": {"electrons_per_atom": 2.6, "centre_eV": -4.34, "lower_mark_eV": -5.8, "upper_mark_eV": -1.2}}, "states_at_the_fermi_level_per_eV_per_atom": 0.35, "mean_states_per_eV_per_atom_in_ranges_from_the_fermi_level": {"−1.5 to 0 eV": 1.13, "−0.3 to 0 eV": 0.47, "0 to 0.3 eV": 0.33, "0 to 1.5 eV": 0.39}, "shares_at_the_fermi_level_percent": {"Pd 4d": 55, "Ge 4p": 14, "Ba 5d": 5, "Ge 4s": 5, "the rest": 22}, "states_at_the_fermi_level_per_eV_per_atom_of_its_element": {"Ba 5d": 0.2, "Pd 4d": 0.25, "Ge 4s": 0.097, "Ge 4p": 0.29}}, "structure": {"origin_choice": 2, "cell": {"a": 10.977, "c": 6.796}, "sites": [["Ba", "4a", 0, 0.75, 0.125], ["Pd", "4b", 0, 0.25, 0.375], ["Pd", "32i", 0.1234, 0.0491, 0.1892], ["Ge", "8d", 0, 0, 0.5]], "relaxed_in": "r²SCAN", "starting_structure": "a guess, made by putting other elements into another crystal's structure, and relaxing or resizing it with learned potentials"}, "ground_state": {"method": "r²SCAN", "program": "our DFT code", "energy_above_hull_meV_per_atom": 0, "magnetic_order": "none"}, "notes_on_the_results": {"notes": ["Within 1.5 eV of the Fermi level the density of states, per eV and atom and averaged over about 0.1 eV, is highest (1.70) at −1.15 eV. Within 1.5 eV of the Fermi level it is lowest (0.29) at +0.45 eV."]}, "run_times": {"this_property": ["Our DFT code, r²SCAN single point with density of states, 2 runs (24 atoms, 6×6×6 k-mesh, 12×12×12 k-mesh for the density of states): 2.7 to 2.9 min each on 16 vCPUs (Intel Xeon).", "Of these, the runs added for the analysis of the shells (methods run: r²SCAN) used 46 vCPU-minutes.", "Of these, the runs added for the analysis of the Fermi level (methods run: r²SCAN) used 43 vCPU-minutes.", "A calculation may also rest on runs that weren't added for it."]}}